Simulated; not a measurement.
{"formula": "Sc6Ti7Ni16", "space_group": "Fm-3m", "property": "plasma frequency and Fermi velocity", "method": {"name": "r²SCAN", "program": "The DFT code and BoltzTraP2 26.3.1", "known_error": "In our tests on 28 metals, its plasma frequencies missed the measured ones by 13% in the median and were mostly too high, most of all in the magnets Fe and FeSn, at 1.7 and 2.6 times the measured."}, "notes": ["BoltzTraP2 interpolated the bands from 145 irreducible k-points. The sums over the Fermi surface are at 300 K, without spin–orbit coupling. The plasma frequency is Drude's, unscreened. All electrons are taken to have one mean free path λ, which isn't calculated. Correlations that make electrons heavier are left out."], "structure": {"cell": {"a": 11.796}, "sites": [["Sc", "24e", 0.297, 0, 0], ["Ti", "4a", 0, 0, 0], ["Ti", "24d", 0, 0.25, 0.25], ["Ni", "32f", 0.1198, 0.1198, 0.1198], ["Ni", "32f", 0.3259, 0.3259, 0.3259]], "relaxed_in": "r²SCAN", "starting_structure": "a guess, made by putting other elements into another crystal's structure, and relaxing or resizing it with learned potentials"}, "values": {"plasma_frequency_eV": 1.68, "rms_fermi_velocity_1e5_m_per_s": 1.99, "resistivity_times_mean_free_path_1e-16_ohm_m2": 40.2}, "ground_state": {"method": "r²SCAN", "program": "dft", "energy_above_hull_meV_per_atom": 0, "magnetic_order": "none"}, "notes_on_the_results": {"notes": ["On their own k-mesh, these sums have 0.39 states per eV and atom at the Fermi level."]}, "run_times": {"this_property": ["r²SCAN single point with band energies, 7 runs (29 atoms, 5×5×5 k-mesh): from 17 s (bands at 16 k-points) to 2.5 min (bands at 320 k-points) on 16 vCPUs, summing to 7.5 min.", "BoltzTraP2, band interpolation and Boltzmann transport, 4 runs (29 atoms): from 3 s (14 bands, 16 irreducible k-points) to 4 s (15 bands, 145 irreducible k-points) on 4 vCPUs (AMD EPYC), summing to 13 s.", "Together these used 2.0 vCPU-hours."]}}